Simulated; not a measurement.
{"series": "Adsorption of PhSH on TiN(111)", "what_changes": "how the surface is ended", "about": "These values are gathered from the members' own records, and the series may have further members that aren't given here. A pair of members is compared in the methods that have both. The methods disagree on it if two put it in opposite orders, each by more than any stated margin, and it's otherwise too close to tell if one is within that margin. Signs are counted likewise. A percentage is null where the mean size is within the margin. Agreement between methods doesn't show that they're right.", "quantities": [{"quantity": "adsorption energy, in eV", "methods_and_checks": ["Plane-wave PAW DFT, with one adsorbate in a periodic slab's cell. A learned potential proposed the poses, r²SCAN+rVV10 relaxed the best, and the other functionals took its lowest structure, which they relaxed again on metals and left as it was elsewhere, so another form may be lower in them. Each value is for the lowest structure found in which the adsorbate stays whole, counted from the clean slab and the free adsorbate, and is negative for binding. A member that reacted in every start, or in effect in its lowest structure, is missing. Reactions weren't searched for and no barrier was calculated, so a member with no remark on a lower product may be only metastable too. Members can also differ in their cell, as each one's coverage shows, and unlike surfaces in their slab's thickness and in how fully they're ended."], "members": [{"member": "TiN(111), with a full layer of NH in the places of the next N", "note": "1.1 per nm²; no bond to the surface; its class is unchecked against measurements", "r²SCAN+rVV10": -0.62, "rev-vdW-DF2": -0.52, "vdW-DF2": -0.53}, {"member": "TiN(111), with a full layer of O in the places of the next N", "note": "1.1 per nm²; no bond to the surface; its class is unchecked against measurements; its own record has a doubt", "r²SCAN+rVV10": -0.68, "rev-vdW-DF2": -0.59, "vdW-DF2": -1.0}, {"member": "TiN(111), with a full layer of O in the places of the next N, and H on one O in three", "note": "1.1 per nm²; hydrogen-bonded; its class is unchecked against measurements", "r²SCAN+rVV10": -0.87, "rev-vdW-DF2": -0.8, "vdW-DF2": -0.75}], "agreement": {"margin": 0.05, "all methods": {"on_each_member's_sign": {"agree": 3, "disagree": 0}, "on_each_pair's_order": {"agree": 2, "disagree": 1}}, "rev-vdW-DF2 against r²SCAN+rVV10": {"on_each_member's_sign": {"agree": 3, "disagree": 0}, "on_each_pair's_order": {"agree": 3, "disagree": 0}, "mean_difference": 0.0867, "mean_absolute_difference_as_percent_of_the_mean_size": 12.0, "mean_absolute_difference_in_changes_between_members_as_percent_of_their_mean_size": 12.0}, "vdW-DF2 against r²SCAN+rVV10": {"on_each_member's_sign": {"agree": 3, "disagree": 0}, "on_each_pair's_order": {"agree": 2, "disagree": 1}, "mean_difference": -0.0367, "mean_absolute_difference_as_percent_of_the_mean_size": 24.4, "mean_absolute_difference_in_changes_between_members_as_percent_of_their_mean_size": 176.0}}}]}